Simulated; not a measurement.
{"material": "I4₁/a BaWO₄(001) on Pnma LaYO₃(100)", "family": "junctions of semiconductors and insulators", "design": {"substrate": "LaYO3", "film": "BaWO4", "fit": 1}, "method": "One abrupt interface between two stoichiometric slabs in vacuum, at 0 K, with the film strained to the substrate. Indices are on the axes of each space group's standard setting. Each crystal was relaxed beforehand in r²SCAN+rVV10 in VASP. The learned potential PET-MAD ranked its faces and endings, and with D3 chose the arrangement, and but for magnetic metals and some other magnets set the film's thinning and inner displacements and each slab's far face, which DFT holds as they are. r²SCAN+rVV10 in our DFT code (PAW, 480 eV, dipole correction) relaxed up to 6 Å on each side of the interface, and the same atoms of each slab alone, for up to three pairs of endings. The values are those of the pair with the highest work of separation less the cost of its two cuts, which is the potential's less what the bare slabs gain in DFT. Band edges are those of the unstrained bulk crystals in HSE06, plus any spin–orbit shift from r²SCAN in VASP, lined up by the atoms' potentials in each slab's middle, and followed to the interface along any field there.", "check_against_measurements": {"summary": "The valence offsets were compared with published measurements on 103 pairs, whatever face was measured, and the conduction offsets on 40, many of them derived from measured gaps. They were 0.91 and 0.93 eV off (root mean square). Half of the valence offsets were within 0.38 eV, but 19 missed by over 1 eV, and the worst by 3.9 eV. Sorted afterwards, those with a face that is said to be made neutral by a partly filled plane, or with a warning of a field, did no better than predicting no change, and those with a gap of over 6 eV were about 1.2 eV off. The work and the dipole are unchecked. About a fifth of the library was added after this comparison: most of its magnets, ordered alloys and semimetals, every crystal of over 24 atoms, and those with Pr, Nd or a noble gas.", "properties": {"valence offset": {"bar": "missed, with a mean error in a change of 0.92 eV, against a bar of 0.35 and 1.76 for predicting no change", "least_change_taken_as_resolved": "0.95 eV"}, "conduction offset": {"bar": "missed, with a mean error in a change of 0.70 eV, against a bar of 0.35 and 1.42 for predicting no change", "least_change_taken_as_resolved": "0.95 eV"}}}, "known_limit": "Our DFT code often warns that a k-mesh, which is shifted off Γ, lacks the crystal's symmetry. For 107 bulk crystals with that warning, the HSE06 gaps were within 0.1 eV of VASP's. Its effect on the slabs is untested.", "warnings": ["Nothing tests how far the two crystals would react in time, or whether this interface could be grown. Other faces, endings or oxygen contents can give very different values."], "caution": "Some of these results are doubtful; see the notes after them.", "substrate": {"formula": "LaYO3", "space_group": "Pnma", "lattice_lengths_A": [6.075, 8.487, 5.868], "face": "(100)", "cells_in_the_ending": 1, "outer_planes_before_relaxing": "O₂, LaO at 0.8 Å, Y₂ at 1.2 Å, LaO at 1.5 Å", "on_the_relaxed_bare_face": "each element's outermost atom lies at a depth of 0.0 Å for O, 0.7 Å for La and 0.8 Å for Y", "hse06_gap_eV": 6.36, "r2scan_rvv10_gap_without_spin_orbit_coupling_eV": 4.99, "spin_orbit_coupling_included": true, "bare_ionisation_energy_eV": 6.53, "bare_electron_affinity_eV": 0.17}, "film": {"formula": "BaWO4", "space_group": "I4_1/a", "lattice_lengths_A": [5.609, 5.609, 12.56], "face": "(001)", "cells_in_the_ending": 1, "outer_planes_before_relaxing": "O₂, BaW at 1.0 Å, O₂ at 2.0 Å", "on_the_relaxed_bare_face": "each element's outermost atom lies at a depth of 0.0 Å for O, 0.9 Å for Ba and 1.0 Å for W", "note": "The lattice lengths are the unstrained crystal's, and the bare levels the strained film's.", "hse06_gap_eV": 6.22, "r2scan_rvv10_gap_without_spin_orbit_coupling_eV": 5.19, "spin_orbit_coupling_included": true, "bare_ionisation_energy_eV": 8.01, "bare_electron_affinity_eV": 1.8}, "fit": "3 cells of BaWO₄(001) on 2 of LaYO₃(100), with [100] along [001], in 99.6 Å² and 228 atoms; the film is strained by +4.6% and +0.9% in the plane and −2.8% along its normal", "values": {"valence_offset_eV": -1.43, "conduction_offset_eV": -1.57, "work_of_separation_J_per_m2": 0.97, "shortest_distance_across_A": 2.39, "interface_dipole_eV": 0.05, "alignment": "staggered (type II), with the lower conduction edge in BaWO₄ and the higher valence edge in LaYO₃"}, "standard_errors": {}, "definitions": {"valence_offset_eV": "The film's valence edge less the substrate's.", "conduction_offset_eV": "The film's conduction edge less the substrate's.", "work_of_separation_J_per_m2": "The energy to part the interface into two relaxed slabs, with the film still strained.", "shortest_distance_across_A": "The shortest distance between an atom of the substrate and one of the film.", "interface_dipole_eV": "How far joining raises the film's levels against the substrate's, from where a common vacuum level puts them."}, "search": ["the learned potential PET-MAD, with D3's dispersion, relaxed 32 placings, and has a work of separation of 1.06 J/m² for this one", "LaYO₃ ends, before relaxing and in one cell of its face, in O₂, LaO at 0.8 Å, Y₂ at 1.2 Å, LaO at 1.5 Å", "BaWO₄ ends, before relaxing and in one cell of its face, in O₂, BaW at 1.0 Å, O₂ at 2.0 Å"], "other_endings": [], "bonding": "shortest distance across 2.39 Å (O–Y, the film's atom first); contacts within 1.17 times their covalent radii and 0.7 Å of both atoms' shortest: O–Y 3.0 per nm² at 2.39–2.46 Å, Ba–O 4.0 per nm² at 2.55–2.79 Å, O–La 4.0 per nm² at 2.57–2.99 Å", "structure": {"cell_A": [[5.868, 0.0, 0.0], [0.0, 16.974, 0.0], [0.0, 0.0, 50.4]], "symbols": "O O O La Y Y La O O O O O O La Y Y La O O O O O O La Y Y La O O O O O O La Y Y La O O O O O O La Y Y La O O O O O O La Y Y La O O O O O O La Y Y La O O O O O O La Y Y La O O O O O O La Y Y La O O O O O O La Y Y La O O O O O O La Y Y La O O O O O O La Y Y La O O O O O Ba W O O O O Ba W O O O O Ba W O O O O Ba W O O O O Ba W O O O O Ba W O O O O Ba W O O O O Ba W O O O O Ba W O O O O Ba W O O O O Ba W O O O O Ba W O O O O Ba W O O O O Ba W O O O O Ba W O O O O Ba W O O O O Ba W O O O O Ba W O O", "substrate_atoms": 120, "positions_from_the_learned_potential_A": [[5.12, 4.11, 7.39], [5.12, 0.13, 7.39], [2.28, 2.12, 7.85], [5.82, 6.36, 8.04], [3.1, 0.1, 8.25], [3.1, 4.14, 8.25], [0.06, 2.12, 8.34], [3.57, 6.36, 8.46], [1.27, 4.88, 9.41], [1.27, 7.86, 9.41], [4.01, 3.69, 10.12], [4.01, 0.55, 10.12], [0.77, 2.12, 10.8], [2.8, 6.37, 10.88], [0.03, 0.01, 11.2], [0.03, 4.23, 11.2], [3.02, 2.12, 11.56], [5.15, 6.37, 11.5], [1.81, 4.83, 12.41], [1.81, 7.9, 12.41], [4.74, 3.66, 13.09], [4.74, 0.59, 13.09], [2.17, 2.12, 13.9], [0.09, 6.37, 13.96], [2.93, 0.0, 14.27], [2.93, 4.24, 14.27], [5.77, 2.12, 14.57], [3.7, 6.37, 14.63], [1.13, 4.83, 15.44], [1.13, 7.9, 15.44], [4.06, 3.66, 16.13], [4.06, 0.59, 16.13], [0.76, 2.12, 16.94], [2.84, 6.37, 17.0], [0.0, 0.0, 17.3], [0.0, 4.24, 17.3], [3.03, 2.12, 17.61], [5.1, 6.37, 17.67], [1.81, 4.83, 18.48], [1.81, 7.9, 18.48], [4.74, 3.66, 19.16], [4.74, 0.59, 19.16], [2.19, 2.11, 19.95], [0.09, 6.36, 20.04], [2.96, 0.0, 20.4], [2.92, 4.22, 20.32], [5.76, 2.15, 20.65], [3.68, 6.35, 20.58], [1.04, 4.75, 21.44], [1.14, 7.9, 21.5], [4.01, 3.72, 22.22], [4.09, 0.72, 22.23], [0.67, 2.17, 22.96], [2.93, 6.31, 22.96], [0.1, 16.93, 23.23], [0.02, 4.33, 23.37], [2.83, 2.28, 23.66], [5.13, 6.35, 23.63], [1.94, 4.71, 24.37], [2.21, 8.04, 24.23], [5.12, 12.59, 7.39], [5.12, 8.62, 7.39], [2.28, 10.61, 7.85], [5.82, 14.85, 8.04], [3.1, 8.58, 8.25], [3.1, 12.63, 8.25], [0.06, 10.61, 8.34], [3.57, 14.85, 8.46], [1.27, 13.36, 9.41], [1.27, 16.34, 9.41], [4.01, 12.18, 10.12], [4.01, 9.03, 10.12], [0.77, 10.61, 10.8], [2.8, 14.85, 10.88], [0.03, 8.5, 11.2], [0.03, 12.72, 11.2], [3.02, 10.61, 11.56], [5.15, 14.85, 11.5], [1.81, 13.32, 12.41], [1.81, 16.39, 12.41], [4.74, 12.14, 13.09], [4.74, 9.07, 13.09], [2.17, 10.61, 13.9], [0.09, 14.85, 13.96], [2.93, 8.49, 14.27], [2.93, 12.73, 14.27], [5.77, 10.61, 14.57], [3.7, 14.85, 14.63], [1.13, 13.32, 15.44], [1.13, 16.39, 15.44], [4.06, 12.14, 16.13], [4.06, 9.07, 16.13], [0.76, 10.61, 16.94], [2.84, 14.85, 17.0], [0.0, 8.49, 17.3], [0.0, 12.73, 17.3], [3.03, 10.61, 17.61], [5.1, 14.85, 17.67], [1.81, 13.32, 18.48], [1.81, 16.39, 18.48], [4.74, 12.14, 19.16], [4.74, 9.07, 19.16], [2.2, 10.61, 20.07], [0.08, 14.83, 20.05], [2.95, 8.47, 20.32], [2.97, 12.75, 20.39], [5.74, 10.58, 20.72], [3.7, 14.87, 20.8], [1.14, 13.32, 21.56], [1.0, 16.51, 21.37], [4.23, 12.06, 22.18], [4.22, 9.03, 22.13], [0.64, 10.55, 23.16], [2.96, 14.78, 23.33], [0.15, 8.33, 23.43], [0.15, 12.77, 23.43], [2.93, 10.47, 23.5], [5.21, 14.88, 23.59], [2.22, 12.72, 24.29], [2.04, 16.84, 24.28], [3.13, 8.0, 43.01], [0.71, 9.67, 43.01], [4.86, 11.67, 42.08], [1.92, 8.84, 42.03], [1.07, 7.55, 41.08], [2.78, 10.14, 41.1], [5.6, 10.14, 39.99], [4.12, 7.55, 40.0], [1.93, 11.67, 39.04], [4.86, 8.84, 39.0], [3.55, 9.56, 38.02], [0.3, 8.11, 38.02], [0.3, 10.94, 36.99], [3.55, 6.73, 36.99], [1.93, 8.84, 35.98], [4.86, 11.66, 36.01], [4.11, 10.41, 34.99], [5.61, 7.26, 34.99], [2.68, 7.26, 33.93], [1.17, 10.41, 33.93], [4.86, 8.84, 32.94], [1.93, 11.67, 32.91], [0.61, 6.73, 31.92], [3.24, 10.94, 31.92], [3.24, 8.11, 30.89], [0.61, 9.56, 30.89], [4.86, 11.65, 30.01], [1.92, 8.83, 29.91], [1.15, 7.57, 28.9], [2.69, 10.09, 28.88], [5.64, 10.2, 27.95], [3.92, 7.69, 27.74], [1.85, 11.83, 26.88], [4.68, 9.09, 26.93], [3.6, 10.1, 25.92], [5.84, 8.38, 25.81], [3.13, 2.35, 43.01], [0.71, 4.01, 43.01], [4.86, 6.01, 42.08], [1.92, 3.18, 42.03], [1.07, 1.89, 41.08], [2.78, 4.48, 41.1], [5.6, 4.48, 39.99], [4.12, 1.89, 40.0], [1.93, 6.01, 39.04], [4.86, 3.18, 39.0], [3.55, 3.9, 38.02], [0.3, 2.46, 38.02], [0.3, 5.28, 36.99], [3.55, 1.07, 36.99], [1.93, 3.18, 35.98], [4.86, 6.01, 36.01], [4.11, 4.75, 34.99], [5.61, 1.6, 34.99], [2.68, 1.6, 33.93], [1.17, 4.75, 33.93], [4.86, 3.18, 32.94], [1.93, 6.01, 32.91], [0.61, 1.07, 31.92], [3.24, 5.28, 31.92], [3.24, 2.45, 30.89], [0.61, 3.9, 30.89], [4.84, 6.0, 29.84], [1.94, 3.21, 29.91], [1.2, 1.94, 28.87], [2.65, 4.48, 28.88], [5.7, 4.49, 27.61], [4.48, 1.68, 27.49], [1.82, 6.28, 26.53], [5.46, 2.96, 26.71], [4.58, 3.4, 25.22], [1.12, 2.35, 26.05], [3.13, 13.66, 43.01], [0.71, 15.33, 43.01], [4.86, 0.36, 42.08], [1.92, 14.5, 42.03], [1.07, 13.21, 41.08], [2.78, 15.8, 41.1], [5.6, 15.79, 39.99], [4.12, 13.21, 40.0], [1.93, 0.35, 39.04], [4.86, 14.5, 39.0], [3.55, 15.22, 38.02], [0.3, 13.77, 38.02], [0.3, 16.6, 36.99], [3.55, 12.39, 36.99], [1.93, 14.49, 35.98], [4.86, 0.35, 36.01], [4.11, 16.07, 34.99], [5.61, 12.92, 34.99], [2.68, 12.92, 33.93], [1.17, 16.07, 33.93], [4.86, 14.49, 32.94], [1.93, 0.35, 32.91], [0.61, 12.39, 31.92], [3.24, 16.6, 31.92], [3.24, 13.77, 30.89], [0.61, 15.22, 30.89], [4.91, 0.36, 29.89], [1.93, 14.49, 29.94], [1.12, 13.27, 28.91], [2.71, 15.8, 29.0], [5.66, 15.6, 27.48], [3.96, 13.23, 28.09], [2.06, 0.09, 26.86], [4.71, 14.23, 26.84], [3.33, 14.88, 25.95], [5.6, 13.06, 25.82]], "relaxed_positions_A": [[5.12, 4.11, 7.39], [5.12, 0.13, 7.39], [2.28, 2.12, 7.85], [5.82, 6.36, 8.04], [3.1, 0.1, 8.25], [3.1, 4.14, 8.25], [0.06, 2.12, 8.34], [3.57, 6.36, 8.46], [1.27, 4.88, 9.41], [1.27, 7.86, 9.41], [4.01, 3.69, 10.12], [4.01, 0.55, 10.12], [0.77, 2.12, 10.8], [2.8, 6.37, 10.88], [0.03, 0.01, 11.2], [0.03, 4.23, 11.2], [3.02, 2.12, 11.56], [5.15, 6.37, 11.5], [1.81, 4.83, 12.41], [1.81, 7.9, 12.41], [4.74, 3.66, 13.09], [4.74, 0.59, 13.09], [2.17, 2.12, 13.9], [0.09, 6.37, 13.96], [2.93, 0.0, 14.27], [2.93, 4.24, 14.27], [5.77, 2.12, 14.57], [3.7, 6.37, 14.63], [1.13, 4.83, 15.44], [1.13, 7.9, 15.44], [4.06, 3.66, 16.13], [4.06, 0.59, 16.13], [0.76, 2.12, 16.94], [2.84, 6.37, 17.0], [0.0, 0.0, 17.3], [0.0, 4.24, 17.3], [3.03, 2.12, 17.61], [5.1, 6.37, 17.67], [1.81, 4.83, 18.48], [1.81, 7.9, 18.48], [4.74, 3.66, 19.16], [4.74, 0.59, 19.16], [2.19, 2.11, 20.0], [0.09, 6.37, 20.02], [2.96, 0.0, 20.39], [2.93, 4.23, 20.31], [5.77, 2.14, 20.64], [3.68, 6.35, 20.58], [1.05, 4.76, 21.45], [1.15, 7.91, 21.51], [4.01, 3.74, 22.21], [4.1, 0.7, 22.23], [0.65, 2.17, 22.99], [2.93, 6.31, 22.95], [0.09, 16.94, 23.24], [0.01, 4.33, 23.36], [2.83, 2.27, 23.62], [5.12, 6.34, 23.67], [1.92, 4.71, 24.37], [2.18, 8.01, 24.27], [5.12, 12.59, 7.39], [5.12, 8.62, 7.39], [2.28, 10.61, 7.85], [5.82, 14.85, 8.04], [3.1, 8.58, 8.25], [3.1, 12.63, 8.25], [0.06, 10.61, 8.34], [3.57, 14.85, 8.46], [1.27, 13.36, 9.41], [1.27, 16.34, 9.41], [4.01, 12.18, 10.12], [4.01, 9.03, 10.12], [0.77, 10.61, 10.8], [2.8, 14.85, 10.88], [0.03, 8.5, 11.2], [0.03, 12.72, 11.2], [3.02, 10.61, 11.56], [5.15, 14.85, 11.5], [1.81, 13.32, 12.41], [1.81, 16.39, 12.41], [4.74, 12.14, 13.09], [4.74, 9.07, 13.09], [2.17, 10.61, 13.9], [0.09, 14.85, 13.96], [2.93, 8.49, 14.27], [2.93, 12.73, 14.27], [5.77, 10.61, 14.57], [3.7, 14.85, 14.63], [1.13, 13.32, 15.44], [1.13, 16.39, 15.44], [4.06, 12.14, 16.13], [4.06, 9.07, 16.13], [0.76, 10.61, 16.94], [2.84, 14.85, 17.0], [0.0, 8.49, 17.3], [0.0, 12.73, 17.3], [3.03, 10.61, 17.61], [5.1, 14.85, 17.67], [1.81, 13.32, 18.48], [1.81, 16.39, 18.48], [4.74, 12.14, 19.16], [4.74, 9.07, 19.16], [2.21, 10.62, 20.14], [0.09, 14.83, 20.03], [2.95, 8.47, 20.32], [2.97, 12.75, 20.38], [5.74, 10.58, 20.72], [3.7, 14.87, 20.81], [1.15, 13.32, 21.58], [1.03, 16.49, 21.4], [4.22, 12.09, 22.18], [4.21, 9.01, 22.14], [0.62, 10.55, 23.2], [2.96, 14.8, 23.3], [0.14, 8.33, 23.43], [0.14, 12.78, 23.44], [2.92, 10.49, 23.46], [5.21, 14.9, 23.65], [2.2, 12.72, 24.3], [2.05, 16.84, 24.28], [3.13, 7.99, 43.01], [0.72, 9.66, 43.0], [4.87, 11.66, 42.08], [1.93, 8.83, 42.02], [1.08, 7.54, 41.08], [2.78, 10.13, 41.09], [5.6, 10.13, 39.98], [4.13, 7.54, 39.99], [1.94, 11.66, 39.04], [4.87, 8.83, 39.0], [3.56, 9.55, 38.02], [0.31, 8.1, 38.02], [0.31, 10.93, 36.99], [3.55, 6.72, 36.98], [1.93, 8.83, 35.97], [4.87, 11.65, 36.0], [4.11, 10.4, 34.98], [5.62, 7.25, 34.98], [2.69, 7.25, 33.92], [1.18, 10.4, 33.92], [4.87, 8.83, 32.93], [1.93, 11.66, 32.9], [0.62, 6.72, 31.92], [3.25, 10.93, 31.92], [3.24, 8.1, 30.88], [0.62, 9.55, 30.88], [4.86, 11.64, 29.97], [1.93, 8.82, 29.89], [1.16, 7.56, 28.9], [2.68, 10.09, 28.87], [5.64, 10.19, 27.94], [3.9, 7.7, 27.76], [1.85, 11.85, 26.83], [4.66, 9.1, 26.93], [3.58, 10.1, 25.91], [5.81, 8.37, 25.81], [3.13, 2.34, 43.01], [0.72, 4.0, 43.0], [4.87, 6.0, 42.08], [1.93, 3.17, 42.02], [1.08, 1.88, 41.08], [2.78, 4.47, 41.09], [5.6, 4.47, 39.98], [4.13, 1.88, 39.99], [1.94, 6.0, 39.04], [4.87, 3.17, 39.0], [3.56, 3.89, 38.02], [0.31, 2.44, 38.02], [0.31, 5.27, 36.99], [3.55, 1.06, 36.98], [1.93, 3.17, 35.97], [4.87, 6.0, 36.0], [4.11, 4.74, 34.98], [5.62, 1.59, 34.98], [2.69, 1.59, 33.92], [1.18, 4.74, 33.92], [4.87, 3.17, 32.93], [1.93, 6.0, 32.9], [0.62, 1.06, 31.92], [3.25, 5.27, 31.92], [3.24, 2.44, 30.88], [0.62, 3.89, 30.88], [4.84, 5.99, 29.78], [1.94, 3.19, 29.9], [1.21, 1.91, 28.88], [2.66, 4.45, 28.88], [5.69, 4.48, 27.61], [4.47, 1.68, 27.5], [1.79, 6.31, 26.44], [5.44, 2.96, 26.7], [4.56, 3.38, 25.21], [1.1, 2.34, 26.06], [3.13, 13.65, 43.01], [0.72, 15.32, 43.0], [4.87, 0.35, 42.08], [1.93, 14.49, 42.02], [1.08, 13.2, 41.08], [2.78, 15.79, 41.09], [5.6, 15.78, 39.98], [4.13, 13.2, 39.99], [1.94, 0.34, 39.04], [4.87, 14.49, 39.0], [3.56, 15.21, 38.02], [0.31, 13.76, 38.02], [0.31, 16.59, 36.99], [3.55, 12.38, 36.98], [1.93, 14.48, 35.97], [4.87, 0.34, 36.0], [4.11, 16.06, 34.98], [5.62, 12.91, 34.98], [2.69, 12.91, 33.92], [1.18, 16.06, 33.92], [4.87, 14.48, 32.93], [1.93, 0.34, 32.9], [0.62, 12.38, 31.92], [3.25, 16.59, 31.92], [3.24, 13.76, 30.88], [0.62, 15.21, 30.88], [4.91, 0.34, 29.83], [1.94, 14.48, 29.92], [1.12, 13.26, 28.9], [2.7, 15.79, 28.98], [5.65, 15.61, 27.49], [3.94, 13.24, 28.12], [2.06, 0.08, 26.82], [4.69, 14.23, 26.85], [3.3, 14.86, 25.96], [5.58, 13.05, 25.83]], "largest_force_eV_per_A": 0.03}, "notes_on_the_results": {"warnings": ["In the slab of BaWO₄, the elements' potentials have shifted from the bulk's by amounts that differ by 0.28 eV, and their mean places its edges.", "The joined cell has rearranged, moving an atom of O in BaWO₄ by 1.3 Å, and another search could end elsewhere."]}, "run_times": ["structure search with the learned potential PET-MAD and D3 (228 atoms): 440 s on 16 vCPUs (AMD EPYC).", "r²SCAN+rVV10 potentials and edges of a bulk crystal in our DFT code, 2 runs (12 to 20 atoms): 6 to 8 s each on 16 vCPUs (AMD EPYC).", "HSE06 band edges of a bulk crystal in our DFT code (20 atoms): 29 s on 60 vCPUs (AMD EPYC).", "HSE06 band edges of a bulk crystal in our DFT code (12 atoms): 25 s on 16 vCPUs (Intel Xeon).", "r²SCAN+rVV10 relaxation of a slab in our DFT code, 3 runs (108 to 228 atoms): 230 to 2,634 s each on 16 vCPUs (Intel Xeon).", "r²SCAN+rVV10 single point of a slab in our DFT code, 3 runs (108 to 228 atoms): 125 to 440 s each on 16 vCPUs (Intel Xeon)."]}